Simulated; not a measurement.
{"series": "Core-level shifts of the host's atoms around an interstitial guest in zinc-blende ZnS", "what_changes": "the guest and the charge, and with them at times the shape or the kind of site", "about": "These values are gathered from the members' own records, and the series may have further members that aren't given here. A pair of members is compared in the methods that have both. The methods disagree on it if two put it in opposite orders, each by more than any stated margin, and it's otherwise too close to tell if one is within that margin. Signs are counted likewise. A percentage is null where the mean size is within the margin. Agreement between methods doesn't show that they're right.", "quantities": [{"quantity": "the S 2p shift of any S that is bonded to H, or else of the defect's own S, or else of the one whose bonds it changes most, or if our count of bonds finds none, of the one within 5.5 Å that has the largest initial-state shift, against its own site in the perfect crystal (or, if it's on none, the mean of the sites), in eV", "methods_and_checks": ["Each is a ΔSCF shift in VASP, with a whole core hole, on r²SCAN's structure in a cell of 216 sites, and is positive for a higher binding energy. A small v is a vacancy. This method missed its lab check: r²SCAN's shifts of hosts' atoms were a mean 56% off those measured for the same bonds at surfaces, at interfaces and in films, mostly too large at charged defects and too small at neutral ones, and its shifts of guests were 89% off. That of Si–H in silicon had the wrong sign, and no metal's line was checked. In our tests on a few gas molecules, the frozen core of this PAW file for S made S 2p shifts about 6% larger than all-electron ΔSCF's in PySCF."], "members": [{"member": "H_i(+1)", "note": "The S is on or near a site of its own, 1.3 Å from the nearest part of the defect, and has 1 H at 1.35 Å and 3 Zn at 2.40 to 2.41 Å.", "r²SCAN": 1.68, "HSE06": 1.76, "PBEsol": 1.49}, {"member": "H_i(-1)", "note": "The S is on or near a site of its own, 4.5 Å from the nearest part of the defect, and has 4 Zn at 2.31 to 2.67 Å.", "r²SCAN": -0.68, "HSE06": -0.69, "PBEsol": -0.64}], "agreement": {"margin": 0.1, "all methods": {"on_each_member's_sign": {"agree": 2, "disagree": 0}, "on_each_pair's_order": {"agree": 1, "disagree": 0}}, "HSE06 against r²SCAN": {"on_each_member's_sign": {"agree": 2, "disagree": 0}, "on_each_pair's_order": {"agree": 1, "disagree": 0}, "mean_difference": 0.035, "mean_absolute_difference_as_percent_of_the_mean_size": 3.8, "mean_absolute_difference_in_changes_between_members_as_percent_of_their_mean_size": 3.8}, "PBEsol against r²SCAN": {"on_each_member's_sign": {"agree": 2, "disagree": 0}, "on_each_pair's_order": {"agree": 1, "disagree": 0}, "mean_difference": -0.075, "mean_absolute_difference_as_percent_of_the_mean_size": 9.7, "mean_absolute_difference_in_changes_between_members_as_percent_of_their_mean_size": 9.7}}}, {"quantity": "the Zn 2p shift of the defect's own Zn, or else of the one whose bonds it changes most, or if our count of bonds finds none, of the one within 5.5 Å that has the largest initial-state shift, against its own site in the perfect crystal (or, if it's on none, the mean of the sites), in eV", "methods_and_checks": ["Each is a ΔSCF shift in VASP, with a whole core hole, on r²SCAN's structure in a cell of 216 sites, and is positive for a higher binding energy. A small v is a vacancy. This method missed its lab check: r²SCAN's shifts of hosts' atoms were a mean 56% off those measured for the same bonds at surfaces, at interfaces and in films, mostly too large at charged defects and too small at neutral ones, and its shifts of guests were 89% off. That of Si–H in silicon had the wrong sign, and no metal's line was checked."], "members": [{"member": "H_i(+1)", "note": "The Zn is on or near a site of its own, 2.1 Å from the nearest part of the defect, and has 3 S at 2.25 Å.", "r²SCAN": 1.13, "HSE06": 1.15, "PBEsol": 1.04}, {"member": "H_i(-1)", "note": "The Zn is on or near a site of its own, 1.8 Å from the nearest part of the defect, and has 1 H at 1.78 Å, 4 S at 2.35 to 2.67 Å and 1 Zn at 2.99 Å.", "r²SCAN": -0.85, "HSE06": -0.85, "PBEsol": -0.82}], "agreement": {"margin": 0.1, "all methods": {"on_each_member's_sign": {"agree": 2, "disagree": 0}, "on_each_pair's_order": {"agree": 1, "disagree": 0}}, "HSE06 against r²SCAN": {"on_each_member's_sign": {"agree": 2, "disagree": 0}, "on_each_pair's_order": {"agree": 1, "disagree": 0}, "mean_difference": 0.01, "mean_absolute_difference_as_percent_of_the_mean_size": 1.0, "mean_absolute_difference_in_changes_between_members_as_percent_of_their_mean_size": 1.0}, "PBEsol against r²SCAN": {"on_each_member's_sign": {"agree": 2, "disagree": 0}, "on_each_pair's_order": {"agree": 1, "disagree": 0}, "mean_difference": -0.03, "mean_absolute_difference_as_percent_of_the_mean_size": 6.1, "mean_absolute_difference_in_changes_between_members_as_percent_of_their_mean_size": 6.1}}}]}